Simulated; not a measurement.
{"formula": "MgB12H12", "space_group": "Cc", "property": "band gap", "method": {"name": "HSE06, without phonons or spin–orbit coupling, but for the values that name the coupling", "program": "dft", "known_error": "In our tests on crystals other than halides to which it gave 4 to 6 eV, HSE06 missed 14 measured band gaps by 0.4 eV on average, nearly always too narrow, and 28 edges of absorption by as much, either way."}, "notes": ["HSE06's band edges were sought on its k-mesh, at points where the ground state's bands lie at or near their edges, and where its own levels pointed to a narrower gap. So a place that symmetry doesn't fix is usually taken from those bands, and is only rough.", "Coordinates of k are in the reciprocal axes of the conventional cell."], "structure": {"cell": {"a": 6.517, "b": 11.862, "c": 10.852, "beta": 92.34}, "sites": [["Mg", "4a", 0.0111, 0.177, -0.0104], ["B", "4a", 0.0334, 0.1592, 0.6589], ["B", "4a", 0.0782, 0.2819, 0.5697], ["B", "4a", 0.0859, 0.039, 0.5673], ["B", "4a", 0.1595, 0.2355, 0.4236], ["B", "4a", 0.1668, 0.0872, 0.4208], ["B", "4a", 0.2401, 0.1623, 0.5585], ["B", "4a", 0.2511, 0.3431, 0.949], ["B", "4a", 0.3282, 0.4172, 0.0864], ["B", "4a", 0.3261, 0.269, 0.0849], ["B", "4a", 0.4037, 0.2201, 0.9398], ["B", "4a", 0.4129, 0.4619, 0.9395], ["B", "4a", 0.4572, 0.3404, 0.8482], ["H", "4a", 0.063, 0.1591, 0.7679], ["H", "4a", 0.0777, 0.343, 0.9071], ["H", "4a", 0.1528, 0.0463, 0.1138], ["H", "4a", 0.1365, 0.3676, 0.6154], ["H", "4a", 0.2035, 0.2188, 0.1443], ["H", "4a", 0.2101, 0.4683, 0.1451], ["H", "4a", 0.2757, 0.2877, 0.3616], ["H", "4a", 0.2879, 0.0383, 0.3618], ["H", "4a", 0.3349, 0.1349, 0.8958], ["H", "4a", 0.35, 0.453, 0.3908], ["H", "4a", 0.4131, 0.1651, 0.6], ["H", "4a", 0.4266, 0.3404, 0.7398]], "relaxed_in": "r²SCAN+rVV10", "starting_structure": "a guess, made by putting other elements into another crystal's structure, and relaxing or resizing it with learned potentials"}, "values": {"band_gap_eV": 5.98, "gap_type": "indirect", "valence_top_at": "near k = (0.13, 0, −0.18)", "conduction_bottom_at": "near k = (0, 1, 0.22)", "least_direct_gap_eV": 6.12, "least_direct_gap_at": "near k = (0.18, 1, 0.03)", "band_gap_with_spin_orbit_eV": 5.98}, "ground_state": {"method": "r²SCAN+rVV10", "program": "dft", "energy_above_hull_meV_per_atom": 0, "band_gap_eV": 5.29, "magnetic_order": "none"}, "notes_on_the_results": {"notes": ["Spin–orbit coupling doesn't change the gap in r²SCAN on this structure, and so is taken not to change HSE06's."]}, "run_times": {"this_property": ["HSE06 single point with band energies (50 atoms, 18 k-points, bands at 8 k-points): 44 s on 16 vCPUs (AMD EPYC).", "r²SCAN single point, 2 runs (50 atoms): 13 s (24 k-points) and 16 s (96 k-points) on 16 vCPUs.", "r²SCAN single point with band energies, 3 runs (50 atoms, 24 k-points): from 15 s (bands at 67 k-points) to 17 s (bands at 30 k-points) on 16 vCPUs (AMD EPYC), summing to 49 s.", "r²SCAN+SOC single point with band energies (50 atoms, 24 k-points, with a search for the band edges over many further k-points): 79 s on 16 vCPUs (Intel Xeon).", "Together these used 54 vCPU-minutes.", "Of these, the runs added for a study of the band edges with spin–orbit coupling (methods run: r²SCAN, r²SCAN+SOC) used 42 vCPU-minutes.", "A calculation may also rest on runs that weren't added for it."]}}